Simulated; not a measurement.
{"series": "Rh clusters on Rh(111)", "what_changes": "the number of atoms", "about": "These values are gathered from the members' own records, and the series may have further members that aren't given here. A pair of members is compared in the methods that have both. The methods disagree on it if two put it in opposite orders, each by more than any stated margin, and it's otherwise too close to tell if one is within that margin. Signs are counted likewise. A percentage is null where the mean size is within the margin. Agreement between methods doesn't show that they're right.", "quantities": [{"quantity": "heaped less flat, for the whole cluster (positive if flat is lower), in eV", "methods_and_checks": ["Slab DFT in our DFT code, on the lowest flat and heaped clusters that a search with learned potentials and DFT found. Each semilocal method relaxed those, and any hybrid's or VASP's values are single points. A positive binding is a gain. One that breaks or much stretches a bond of the slab counts as reacted, and is used only where no other was found, or where most clusters react. A cluster is heaped if an atom sits on top of others, or stands over 1.2 Å above one and clearly further from the slab, so an upright one counts. Any other is called flat, and can be tilted, puckered or even three-dimensional. Either may be a saddle. This method missed our own marks against measurements. In r²SCAN+rVV10, dimers' binding on metals had a median error of 47% (0.09 eV; always guessing the measured median gives 34%), too strong in 6 of 14, with the right sign in 10 of 11 changes over 0.1 eV. Lone atoms' binding, nearly all on metals, had a median error of 26% (0.53 eV; always guessing the measured median gives 15%), too strong in 21 of 26, with the right sign in 48 of 62 changes over 0.1 eV. Whether the flat cluster of six is the lower gave the observed wetting in 50 of 59 pairs, and wrongly said 'wets' in 9 and 'does not wet' in 0, while guessing that metals alone are wetted gets 50. No nitride, silica or passivated face was among these. The search can miss a form's lowest cluster, and the slab, its mesh or a sheet's cell can be too small. A search of twice the effort from another seed, on 25 random pairs whose surface mostly stays intact, ended over 0.1 eV lower for 8 of 129 structures and as much higher for 1 (by at most 1.2 eV, or 11% of that one's binding against free atoms). It found 6 forms that the first hadn't, and missed 3. With a denser mesh (and a metal one layer thicker) or a wider sheet, the binding per atom of 12 clusters of four against free atoms moved by at most 0.09 eV (2%). Heaped less flat moved by at most 0.11 eV (10% of its mean size), but for one case whose new search missed the lowest heap, by 2.0 eV."], "members": [{"member": "2 atoms", "note": "Its own record lists doubts.", "PBEsol": 2.69, "RPBE": 2.08}, {"member": "4 atoms", "note": "Its own record lists doubts.", "PBEsol": 1.06, "r²SCAN+rVV10": 1.4, "RPBE": 0.84}, {"member": "5 atoms", "note": "Its own record lists doubts.", "PBEsol": 0.97, "r²SCAN+rVV10": 0.95, "RPBE": 0.68}, {"member": "6 atoms", "note": "Its own record lists doubts.", "PBEsol": 1.16, "r²SCAN+rVV10": 1.04, "RPBE": 0.96}], "agreement": {"margin": 0.05, "all methods": {"on_each_member's_sign": {"agree": 4, "disagree": 0}, "on_each_pair's_order": {"agree": 5, "disagree": 1}}, "RPBE against PBEsol": {"on_each_member's_sign": {"agree": 4, "disagree": 0}, "on_each_pair's_order": {"agree": 6, "disagree": 0}, "mean_difference": -0.33, "mean_absolute_difference_as_percent_of_the_mean_size": 22.4, "mean_absolute_difference_in_changes_between_members_as_percent_of_their_mean_size": 24.7}, "r²SCAN+rVV10 against PBEsol": {"on_each_member's_sign": {"agree": 3, "disagree": 0}, "on_each_pair's_order": {"agree": 2, "disagree": 1}, "mean_difference": 0.0667, "mean_absolute_difference_as_percent_of_the_mean_size": 15.0, "mean_absolute_difference_in_changes_between_members_as_percent_of_their_mean_size": 242.1}}}, {"quantity": "binding of the last atom, against a lone adatom, in eV", "methods_and_checks": ["Slab DFT in our DFT code, on the lowest flat and heaped clusters that a search with learned potentials and DFT found. Each semilocal method relaxed those, and any hybrid's or VASP's values are single points. A positive binding is a gain. One that breaks or much stretches a bond of the slab counts as reacted, and is used only where no other was found, or where most clusters react. A cluster is heaped if an atom sits on top of others, or stands over 1.2 Å above one and clearly further from the slab, so an upright one counts. Any other is called flat, and can be tilted, puckered or even three-dimensional. Either may be a saddle. This method missed our own marks against measurements. In r²SCAN+rVV10, dimers' binding on metals had a median error of 47% (0.09 eV; always guessing the measured median gives 34%), too strong in 6 of 14, with the right sign in 10 of 11 changes over 0.1 eV. Lone atoms' binding, nearly all on metals, had a median error of 26% (0.53 eV; always guessing the measured median gives 15%), too strong in 21 of 26, with the right sign in 48 of 62 changes over 0.1 eV. Whether the flat cluster of six is the lower gave the observed wetting in 50 of 59 pairs, and wrongly said 'wets' in 9 and 'does not wet' in 0, while guessing that metals alone are wetted gets 50. No nitride, silica or passivated face was among these. The search can miss a form's lowest cluster, and the slab, its mesh or a sheet's cell can be too small. A search of twice the effort from another seed, on 25 random pairs whose surface mostly stays intact, ended over 0.1 eV lower for 8 of 129 structures and as much higher for 1 (by at most 1.2 eV, or 11% of that one's binding against free atoms). It found 6 forms that the first hadn't, and missed 3. With a denser mesh (and a metal one layer thicker) or a wider sheet, the binding per atom of 12 clusters of four against free atoms moved by at most 0.09 eV (2%). Heaped less flat moved by at most 0.11 eV (10% of its mean size), but for one case whose new search missed the lowest heap, by 2.0 eV."], "members": [{"member": "2 atoms", "note": "Its own record lists doubts.", "PBEsol": 0.69, "r²SCAN+rVV10": 0.65, "RPBE": 0.55}, {"member": "3 atoms", "note": "Its own record lists doubts.", "PBEsol": 0.99, "r²SCAN+rVV10": 1.09, "RPBE": 0.84}, {"member": "4 atoms", "note": "Its own record lists doubts.", "PBEsol": 1.01, "r²SCAN+rVV10": 0.93, "RPBE": 0.75}, {"member": "5 atoms", "note": "Its own record lists doubts.", "PBEsol": 1.26, "r²SCAN+rVV10": 1.12, "RPBE": 0.96}, {"member": "6 atoms", "note": "Its own record lists doubts.", "PBEsol": 1.38, "r²SCAN+rVV10": 1.21, "RPBE": 1.1}], "agreement": {"margin": 0.05, "all methods": {"on_each_member's_sign": {"agree": 5, "disagree": 0}, "on_each_pair's_order": {"agree": 8, "disagree": 0, "too_close_to_tell": 2}}, "r²SCAN+rVV10 against PBEsol": {"on_each_member's_sign": {"agree": 5, "disagree": 0}, "on_each_pair's_order": {"agree": 8, "disagree": 0, "too_close_to_tell": 2}, "mean_difference": -0.066, "mean_absolute_difference_as_percent_of_the_mean_size": 9.9, "mean_absolute_difference_in_changes_between_members_as_percent_of_their_mean_size": 38.8}, "RPBE against PBEsol": {"on_each_member's_sign": {"agree": 5, "disagree": 0}, "on_each_pair's_order": {"agree": 9, "disagree": 0, "too_close_to_tell": 1}, "mean_difference": -0.226, "mean_absolute_difference_as_percent_of_the_mean_size": 21.2, "mean_absolute_difference_in_changes_between_members_as_percent_of_their_mean_size": 27.3}}}, {"quantity": "energy per atom over the bulk metal, in eV", "methods_and_checks": ["Slab DFT in our DFT code, on the lowest flat and heaped clusters that a search with learned potentials and DFT found. Each semilocal method relaxed those, and any hybrid's or VASP's values are single points. A positive binding is a gain. One that breaks or much stretches a bond of the slab counts as reacted, and is used only where no other was found, or where most clusters react. A cluster is heaped if an atom sits on top of others, or stands over 1.2 Å above one and clearly further from the slab, so an upright one counts. Any other is called flat, and can be tilted, puckered or even three-dimensional. Either may be a saddle. This method missed our own marks against measurements. In r²SCAN+rVV10, dimers' binding on metals had a median error of 47% (0.09 eV; always guessing the measured median gives 34%), too strong in 6 of 14, with the right sign in 10 of 11 changes over 0.1 eV. Lone atoms' binding, nearly all on metals, had a median error of 26% (0.53 eV; always guessing the measured median gives 15%), too strong in 21 of 26, with the right sign in 48 of 62 changes over 0.1 eV. Whether the flat cluster of six is the lower gave the observed wetting in 50 of 59 pairs, and wrongly said 'wets' in 9 and 'does not wet' in 0, while guessing that metals alone are wetted gets 50. No nitride, silica or passivated face was among these. The search can miss a form's lowest cluster, and the slab, its mesh or a sheet's cell can be too small. A search of twice the effort from another seed, on 25 random pairs whose surface mostly stays intact, ended over 0.1 eV lower for 8 of 129 structures and as much higher for 1 (by at most 1.2 eV, or 11% of that one's binding against free atoms). It found 6 forms that the first hadn't, and missed 3. With a denser mesh (and a metal one layer thicker) or a wider sheet, the binding per atom of 12 clusters of four against free atoms moved by at most 0.09 eV (2%). Heaped less flat moved by at most 0.11 eV (10% of its mean size), but for one case whose new search missed the lowest heap, by 2.0 eV."], "members": [{"member": "2 atoms", "note": "Its own record lists doubts.", "PBEsol": 1.38, "r²SCAN+rVV10": 1.3, "RPBE": 1.07}, {"member": "3 atoms", "note": "Its own record lists doubts.", "PBEsol": 1.16, "r²SCAN+rVV10": 1.04, "RPBE": 0.88}, {"member": "4 atoms", "note": "Its own record lists doubts.", "PBEsol": 1.05, "r²SCAN+rVV10": 0.95, "RPBE": 0.81}, {"member": "5 atoms", "note": "Its own record lists doubts.", "PBEsol": 0.93, "r²SCAN+rVV10": 0.86, "RPBE": 0.72}, {"member": "6 atoms", "note": "Its own record lists doubts.", "PBEsol": 0.83, "r²SCAN+rVV10": 0.79, "RPBE": 0.65}], "agreement": {"margin": 0.04, "all methods": {"on_each_member's_sign": {"agree": 5, "disagree": 0}, "on_each_pair's_order": {"agree": 10, "disagree": 0}}, "r²SCAN+rVV10 against PBEsol": {"on_each_member's_sign": {"agree": 5, "disagree": 0}, "on_each_pair's_order": {"agree": 10, "disagree": 0}, "mean_difference": -0.082, "mean_absolute_difference_as_percent_of_the_mean_size": 7.7, "mean_absolute_difference_in_changes_between_members_as_percent_of_their_mean_size": 14.3}, "RPBE against PBEsol": {"on_each_member's_sign": {"agree": 5, "disagree": 0}, "on_each_pair's_order": {"agree": 10, "disagree": 0}, "mean_difference": -0.244, "mean_absolute_difference_as_percent_of_the_mean_size": 22.8, "mean_absolute_difference_in_changes_between_members_as_percent_of_their_mean_size": 24.8}}}]}